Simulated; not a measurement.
{"formula": "Y2Ti2SiO9", "space_group": "C2/m", "property": "orbital make-up of the electronic states", "method": {"name": "r²SCAN, with Löwdin's projections of the states", "program": "our DFT code", "known_error": "In our tests on 61 crystals, our DFT code and VASP agreed within 0.05 eV on a centre and 1 point on a share nine times in ten, but another choice of orbitals often changes a share by 10 to 60% of itself, and typically moves a centre by 0.1 eV, or by 0.3 for an early metal's d and 0.7 for a metal's p."}, "notes": ["Our DFT code projects the states on free atoms' orbitals, made orthogonal by Löwdin's method, and our own script averages over energy, so counts and shares are approximate.", "A shell's centre is the mean energy of the middle 80% of its filled states, over all its element's atoms, and its marks are the means around their 10% and 90% points. Its count includes its share of the bonds, so a formally empty shell has one too.", "What a shell has below the lowest energy that is counted, as in the 2s bands of N, O and F, is left out, so its count can be short.", "Energies are from the valence-band top, and states are counted down to −12 eV. A shell may have gaps between its marks, so its centre is a mean and needn't be a level. Weight in a distant band can pull a mark far out, and the centre too.", "The shares of the highest filled and the lowest empty state are means over any states that are degenerate with them. Those within 0.3 eV can differ, since a flatter band nearby can outweigh that state.", "The rest of the states lies in shells that aren't named, such as most elements' outer s, or in no orbital, as between the atoms. Most metals' empty p shells aren't projected on, so their neighbours' counts and shares take in part of that weight.", "The d shell of Y is wide enough to take in part of the neighbours' states, so its weight in the filled states can be too high.", "The remaining notes are on the crystal's structure and ground state.", "In a wide-gap oxide of Ti, V, Nb, Ta, Mo or W, the gap in r²SCAN is typically 0 to 15% below the measured edge of absorption, by our tests."], "structure": {"cell": {"a": 16.474, "b": 5.674, "c": 7.399, "beta": 111.08}, "sites": [["Y", "4i", 0.1045, 0, 0.6714], ["Y", "4i", 0.2139, 0, 0.3085], ["Ti", "4g", 0, 0.2412, 0], ["Ti", "4i", 0.4165, 0, 0.5454], ["Si", "4i", 0.3313, 0, 0.0046], ["O", "4h", 0, 0.2698, 0.5], ["O", "4i", 0.0112, 0, 0.1815], ["O", "4i", 0.2316, 0, 0.8721], ["O", "4i", 0.3454, 0, 0.2329], ["O", "4i", 0.4794, 0, 0.8119], ["O", "8j", 0.1256, 0.2591, 0.0485], ["O", "8j", 0.1636, 0.2525, 0.4842]], "relaxed_in": "r²SCAN", "starting_structure": "a guess, made by putting other elements into another crystal's structure, and relaxing or resizing it with learned potentials"}, "values": {"filled_shells": {"Y 4d": {"electrons_per_atom": 1.1, "centre_eV": -2.45, "lower_mark_eV": -4.2, "upper_mark_eV": -0.8}, "Ti 3d": {"electrons_per_atom": 1.9, "centre_eV": -3.14, "lower_mark_eV": -4.6, "upper_mark_eV": -1.3}, "Si 3p": {"electrons_per_atom": 0.9, "centre_eV": -3.86, "lower_mark_eV": -4.8, "upper_mark_eV": -1.6}, "O 2p": {"electrons_per_atom": 5.0, "centre_eV": -2.12, "lower_mark_eV": -4.4, "upper_mark_eV": -0.3}}, "shares_within_0.3_eV_of_the_valence_band_top_percent": {"O 2p": 95, "Y 4d": 1, "Ti 3d": 1, "the rest": 2}, "shares_within_0.3_eV_of_the_conduction_band_bottom_percent": {"Ti 3d": 81, "O 2p": 14, "Y 4d": 2, "the rest": 3}, "shares_of_the_highest_filled_state_percent": {"O 2p": 97, "Y 4d": 1, "Ti 3d": 1, "the rest": 1}, "shares_of_the_lowest_empty_state_percent": {"Ti 3d": 80, "O 2p": 13, "Y 4d": 4, "the rest": 3}}, "ground_state": {"method": "r²SCAN", "program": "our DFT code", "energy_above_hull_meV_per_atom": 45, "magnetic_order": "none"}, "run_times": {"this_property": ["Our DFT code, r²SCAN single point with density of states (28 atoms, 100 k-points, 968-point k-mesh for the density of states): 87 s on 16 vCPUs (AMD EPYC)."]}}